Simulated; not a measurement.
{"series": "Adsorption of NO on monoclinic ZrO₂(-111)", "what_changes": "how the surface is ended", "about": "These values are gathered from the members' own records, and the series may have further members that aren't given here. A pair of members is compared in the methods that have both. The methods disagree on it if two put it in opposite orders, each by more than any stated margin, and it's otherwise too close to tell if one is within that margin. Signs are counted likewise. A percentage is null where the mean size is within the margin. Agreement between methods doesn't show that they're right.", "quantities": [{"quantity": "adsorption energy, in eV", "methods_and_checks": ["Plane-wave PAW DFT, with one adsorbate in a periodic slab's cell. A learned potential proposed the poses, r²SCAN+rVV10 relaxed the best, and the other functionals took its lowest structure, which they relaxed again on metals and left as it was elsewhere, so another form may be lower in them. Each value is for the lowest structure found in which the adsorbate stays whole, counted from the clean slab and the free adsorbate, and is negative for binding. A member that reacted in every start, or in effect in its lowest structure, is missing. Reactions weren't searched for and no barrier was calculated, so a member with no remark on a lower product may be only metastable too. Members can also differ in their cell, as each one's coverage shows, and unlike surfaces in their slab's thickness and in how fully they're ended."], "members": [{"member": "bare monoclinic ZrO₂(-111)", "note": "0.8 per nm²; N bonded to the surface's Zr at 2.50 Å; its class is unchecked against measurements", "r²SCAN+rVV10": -0.54, "rev-vdW-DF2": -0.49, "RPBE-D3": -0.35, "HSE06-D3": -0.43, "ωB97M-V": -0.43}, {"member": "fluorinated monoclinic ZrO₂(-111), with 18.0 F per nm²", "note": "0.8 per nm²; N bonded to the surface's Zr at 2.70 Å; counted from a metastable form of the clean slab; its class is unchecked against measurements", "r²SCAN+rVV10": -0.46, "rev-vdW-DF2": -0.37, "RPBE-D3": -0.19, "HSE06-D3": -0.35, "ωB97M-V": -0.39}, {"member": "hydroxylated monoclinic ZrO₂(-111), with 4.5 bridging OH per nm²", "note": "0.8 per nm²; N bonded to the surface's Zr at 2.52 Å; its class is unchecked against measurements", "r²SCAN+rVV10": -0.51, "rev-vdW-DF2": -0.46, "RPBE-D3": -0.33, "HSE06-D3": -0.4, "ωB97M-V": -0.39}], "agreement": {"margin": 0.05, "all methods": {"on_each_member's_sign": {"agree": 3, "disagree": 0}, "on_each_pair's_order": {"agree": 0, "disagree": 0, "too_close_to_tell": 3}}, "rev-vdW-DF2 against r²SCAN+rVV10": {"on_each_member's_sign": {"agree": 3, "disagree": 0}, "on_each_pair's_order": {"agree": 1, "disagree": 0, "too_close_to_tell": 2}, "mean_difference": 0.0633, "mean_absolute_difference_as_percent_of_the_mean_size": 12.6, "mean_absolute_difference_in_changes_between_members_as_percent_of_their_mean_size": 50.0}, "RPBE-D3 against r²SCAN+rVV10": {"on_each_member's_sign": {"agree": 3, "disagree": 0}, "on_each_pair's_order": {"agree": 1, "disagree": 0, "too_close_to_tell": 2}, "mean_difference": 0.213, "mean_absolute_difference_as_percent_of_the_mean_size": 42.4, "mean_absolute_difference_in_changes_between_members_as_percent_of_their_mean_size": 112.5}, "HSE06-D3 against r²SCAN+rVV10": {"on_each_member's_sign": {"agree": 3, "disagree": 0}, "on_each_pair's_order": {"agree": 1, "disagree": 0, "too_close_to_tell": 2}, "mean_difference": 0.11, "mean_absolute_difference_as_percent_of_the_mean_size": 21.9, "mean_absolute_difference_in_changes_between_members_as_percent_of_their_mean_size": 0.0}, "ωB97M-V against r²SCAN+rVV10": {"on_each_member's_sign": {"agree": 3, "disagree": 0}, "on_each_pair's_order": {"agree": 0, "disagree": 0, "too_close_to_tell": 3}, "mean_difference": 0.1, "mean_absolute_difference_as_percent_of_the_mean_size": 19.9, "mean_absolute_difference_in_changes_between_members_as_percent_of_their_mean_size": 62.5}}}]}